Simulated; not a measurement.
{"series": "Diffusion of H along the Σ3 (111)[1-10] symmetric tilt boundary of metals", "what_changes": "the host", "about": "These values are gathered from the members' own records, and the series may have further members that aren't given here. A pair of members is compared in the methods that have both. The methods disagree on it if two put it in opposite orders, each by more than any stated margin, and it's otherwise too close to tell if one is within that margin. Signs are counted likewise. A percentage is null where the mean size is within the margin. Agreement between methods doesn't show that they're right.", "quantities": [{"quantity": "activation energy in the easiest direction, in eV", "methods_and_checks": [{"for": ["Al (fcc)", "Cu (fcc)", "Mo (bcc)", "Rh (fcc)", "Ta (bcc)", "W (bcc)", "Ir (fcc)"], "about": "r²SCAN forms and saddles in the DFT code, from a learned potential's search, with the other methods as single points on those structures, scaled to their own lattices. They're at 0 K, with one defect in a small periodic cell. Each activation energy counts from the lowest state in its own cell, so a boundary that binds the mover can have a higher one than the crystal and still carry more. H, B, C, N and O were made to travel only as interstitials. This sort missed its lab check, of activation energies in metals. Differences between guests in one metal were off by 0.41 eV, or 148% of their measured size. Differences between metals' self-diffusion were off by 0.50 eV, or 54% of their measured size. Most guests' measurements are of the triple product, which includes segregation, and were compared with the route's top over the guest in the perfect crystal. The median of three of our higher-energy boundaries stood for a polycrystal. Each was taken in its easiest direction, though a real polycrystal needs the harder ones too."}, {"for": ["Co (fcc)"], "about": "Each activation energy counts from the lowest state in its own cell, so a boundary that binds the mover can have a higher one than the crystal and still carry more. H, B, C, N and O were made to travel only as interstitials. This sort missed its lab check, of activation energies in metals. Differences between guests in one metal were off by 0.41 eV, or 148% of their measured size. Differences between metals' self-diffusion were off by 0.50 eV, or 54% of their measured size. Most guests' measurements are of the triple product, which includes segregation, and were compared with the route's top over the guest in the perfect crystal. The median of three of our higher-energy boundaries stood for a polycrystal. Each was taken in its easiest direction, though a real polycrystal needs the harder ones too."}], "members": [{"member": "Al (fcc)", "r²SCAN": 0.23, "PBEsol": 0.2, "RPBE": 0.18}, {"member": "Co (fcc)"}, {"member": "Cu (fcc)", "r²SCAN": 0.36, "PBEsol": 0.4, "RPBE": 0.31}, {"member": "Mo (bcc)", "r²SCAN": 0.58, "PBEsol": 0.64, "RPBE": 0.55}, {"member": "Rh (fcc)", "r²SCAN": 0.36, "PBEsol": 0.46, "RPBE": 0.35}, {"member": "Ta (bcc)", "r²SCAN": 0.35, "PBEsol": 0.4, "RPBE": 0.33}, {"member": "W (bcc)", "r²SCAN": 0.68, "PBEsol": 0.81, "RPBE": 0.65}, {"member": "Ir (fcc)", "r²SCAN": 0.29, "PBEsol": 0.4, "RPBE": 0.29}]}, {"quantity": "segregation energy of the lowest state, in eV (negative where it's bound)", "methods_and_checks": [{"for": ["Al (fcc)", "Cu (fcc)", "Mo (bcc)", "Rh (fcc)", "Ta (bcc)", "W (bcc)", "Ir (fcc)"], "about": "r²SCAN forms and saddles in the DFT code, from a learned potential's search, with the other methods as single points on those structures, scaled to their own lattices. They're at 0 K, with one defect in a small periodic cell. Each activation energy counts from the lowest state in its own cell, so a boundary that binds the mover can have a higher one than the crystal and still carry more. H, B, C, N and O were made to travel only as interstitials. This sort missed its lab check, of activation energies in metals. Differences between guests in one metal were off by 0.41 eV, or 148% of their measured size. Differences between metals' self-diffusion were off by 0.50 eV, or 54% of their measured size. Most guests' measurements are of the triple product, which includes segregation, and were compared with the route's top over the guest in the perfect crystal. The median of three of our higher-energy boundaries stood for a polycrystal. Each was taken in its easiest direction, though a real polycrystal needs the harder ones too."}, {"for": ["Co (fcc)"], "about": "Each activation energy counts from the lowest state in its own cell, so a boundary that binds the mover can have a higher one than the crystal and still carry more. H, B, C, N and O were made to travel only as interstitials. This sort missed its lab check, of activation energies in metals. Differences between guests in one metal were off by 0.41 eV, or 148% of their measured size. Differences between metals' self-diffusion were off by 0.50 eV, or 54% of their measured size. Most guests' measurements are of the triple product, which includes segregation, and were compared with the route's top over the guest in the perfect crystal. The median of three of our higher-energy boundaries stood for a polycrystal. Each was taken in its easiest direction, though a real polycrystal needs the harder ones too."}], "members": [{"member": "Al (fcc)", "r²SCAN": -0.03, "PBEsol": -0.05, "RPBE": -0.04}, {"member": "Co (fcc)"}, {"member": "Cu (fcc)", "r²SCAN": -0.01, "PBEsol": -0.01, "RPBE": 0.0}, {"member": "Mo (bcc)", "r²SCAN": -0.93, "PBEsol": -0.98, "RPBE": -0.88}, {"member": "Rh (fcc)", "r²SCAN": 0.0, "PBEsol": 0.01, "RPBE": 0.01}, {"member": "Ta (bcc)", "r²SCAN": -0.05, "PBEsol": -0.11, "RPBE": -0.05}, {"member": "W (bcc)", "r²SCAN": -1.18, "PBEsol": -1.21, "RPBE": -1.11}, {"member": "Ir (fcc)", "r²SCAN": -0.01, "PBEsol": 0.0, "RPBE": 0.0}]}, {"quantity": "activation energy in the easiest direction less the perfect crystal's, in eV", "methods_and_checks": [{"for": ["Al (fcc)", "Cu (fcc)", "Mo (bcc)", "Rh (fcc)", "Ta (bcc)", "W (bcc)", "Ir (fcc)"], "about": "r²SCAN forms and saddles in the DFT code, from a learned potential's search, with the other methods as single points on those structures, scaled to their own lattices. They're at 0 K, with one defect in a small periodic cell. Each activation energy counts from the lowest state in its own cell, so a boundary that binds the mover can have a higher one than the crystal and still carry more. H, B, C, N and O were made to travel only as interstitials. This sort missed its lab check, of activation energies in metals. Differences between guests in one metal were off by 0.41 eV, or 148% of their measured size. Differences between metals' self-diffusion were off by 0.50 eV, or 54% of their measured size. Most guests' measurements are of the triple product, which includes segregation, and were compared with the route's top over the guest in the perfect crystal. The median of three of our higher-energy boundaries stood for a polycrystal. Each was taken in its easiest direction, though a real polycrystal needs the harder ones too."}, {"for": ["Co (fcc)"], "about": "Each activation energy counts from the lowest state in its own cell, so a boundary that binds the mover can have a higher one than the crystal and still carry more. H, B, C, N and O were made to travel only as interstitials. This sort missed its lab check, of activation energies in metals. Differences between guests in one metal were off by 0.41 eV, or 148% of their measured size. Differences between metals' self-diffusion were off by 0.50 eV, or 54% of their measured size. Most guests' measurements are of the triple product, which includes segregation, and were compared with the route's top over the guest in the perfect crystal. The median of three of our higher-energy boundaries stood for a polycrystal. Each was taken in its easiest direction, though a real polycrystal needs the harder ones too."}], "members": [{"member": "Al (fcc)", "r²SCAN": 0.02, "PBEsol": 0.03, "RPBE": 0.01}, {"member": "Co (fcc)"}, {"member": "Cu (fcc)", "r²SCAN": 0.0, "PBEsol": 0.0, "RPBE": 0.0}, {"member": "Mo (bcc)", "r²SCAN": 0.41, "PBEsol": 0.48, "RPBE": 0.39}, {"member": "Rh (fcc)", "r²SCAN": -0.01, "PBEsol": -0.03, "RPBE": -0.02}, {"member": "Ta (bcc)", "r²SCAN": 0.16, "PBEsol": 0.21, "RPBE": 0.15}, {"member": "W (bcc)", "r²SCAN": 0.46, "PBEsol": 0.61, "RPBE": 0.45}, {"member": "Ir (fcc)", "r²SCAN": -0.01, "PBEsol": -0.03, "RPBE": -0.02}]}, {"quantity": "activation energy of that mover's dilute flux in the easiest direction less the perfect crystal's, in eV (with the segregation energy counted)", "methods_and_checks": [{"for": ["Al (fcc)", "Cu (fcc)", "Mo (bcc)", "Rh (fcc)", "Ta (bcc)", "W (bcc)", "Ir (fcc)"], "about": "r²SCAN forms and saddles in the DFT code, from a learned potential's search, with the other methods as single points on those structures, scaled to their own lattices. They're at 0 K, with one defect in a small periodic cell. Each activation energy counts from the lowest state in its own cell, so a boundary that binds the mover can have a higher one than the crystal and still carry more. H, B, C, N and O were made to travel only as interstitials. This sort missed its lab check, of activation energies in metals. Differences between guests in one metal were off by 0.41 eV, or 148% of their measured size. Differences between metals' self-diffusion were off by 0.50 eV, or 54% of their measured size. Most guests' measurements are of the triple product, which includes segregation, and were compared with the route's top over the guest in the perfect crystal. The median of three of our higher-energy boundaries stood for a polycrystal. Each was taken in its easiest direction, though a real polycrystal needs the harder ones too."}, {"for": ["Co (fcc)"], "about": "Each activation energy counts from the lowest state in its own cell, so a boundary that binds the mover can have a higher one than the crystal and still carry more. H, B, C, N and O were made to travel only as interstitials. This sort missed its lab check, of activation energies in metals. Differences between guests in one metal were off by 0.41 eV, or 148% of their measured size. Differences between metals' self-diffusion were off by 0.50 eV, or 54% of their measured size. Most guests' measurements are of the triple product, which includes segregation, and were compared with the route's top over the guest in the perfect crystal. The median of three of our higher-energy boundaries stood for a polycrystal. Each was taken in its easiest direction, though a real polycrystal needs the harder ones too."}], "members": [{"member": "Al (fcc)", "r²SCAN": -0.02, "PBEsol": -0.02, "RPBE": -0.03}, {"member": "Co (fcc)"}, {"member": "Cu (fcc)", "r²SCAN": 0.0, "PBEsol": -0.01, "RPBE": 0.0}, {"member": "Mo (bcc)", "r²SCAN": -0.52, "PBEsol": -0.5, "RPBE": -0.49}, {"member": "Rh (fcc)", "r²SCAN": -0.01, "PBEsol": -0.01, "RPBE": -0.01}, {"member": "Ta (bcc)", "r²SCAN": 0.11, "PBEsol": 0.1, "RPBE": 0.1}, {"member": "W (bcc)", "r²SCAN": -0.71, "PBEsol": -0.6, "RPBE": -0.65}, {"member": "Ir (fcc)", "r²SCAN": -0.02, "PBEsol": -0.03, "RPBE": -0.03}]}]}